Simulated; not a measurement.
{"formula": "Ca3La3Ni4", "space_group": "Amm2", "property": "orbital make-up of the electronic states", "method": {"name": "r²SCAN, with Löwdin's projections of the states", "program": "our DFT code", "known_error": "In our tests on 61 crystals, our DFT code and VASP agreed within 0.05 eV on a centre and 1 point on a share nine times in ten, but another choice of orbitals often changes a share by 10 to 60% of itself, and typically moves a centre by 0.1 eV, or by 0.3 for an early metal's d and 0.7 for a metal's p."}, "notes": ["Our DFT code projects the states on free atoms' orbitals, made orthogonal by Löwdin's method, and our own script averages over energy, so counts and shares are approximate.", "A shell's centre is the mean energy of the middle 80% of its filled states, over all its element's atoms, and its marks are the means around their 10% and 90% points. Its count includes its share of the bonds, so a formally empty shell has one too.", "Energies are from the Fermi level, and states are counted down to −12 eV, or −17 for La 5d. A shell may have gaps between its marks, so its centre is a mean and needn't be a level. Weight in a distant band can pull a mark far out, and the centre too.", "Densities of states are of both spins, and are converged to about 5%, except beside narrow peaks and in dips. Those at the Fermi level are averaged over about 0.1 eV, so beside a steep edge they take in its tail.", "The rest of the states lies in shells that aren't named, such as most elements' outer s, or in no orbital, as between the atoms. Most metals' empty p shells aren't projected on, so their neighbours' counts and shares take in part of that weight.", "The empty d shell of Ca is projected on for the shares, and not for the counts.", "The d shells of Ca and La are wide enough to take in part of the neighbours' states, so their weight in the filled states and at the Fermi level can be too high.", "The f shell of La is empty in the free atom, so its count is mixed in from other states, and its weight in the filled states and at the Fermi level depends much on the projection."], "values": {"filled_shells": {"La 5d": {"electrons_per_atom": 2.5, "centre_eV": -1.77, "lower_mark_eV": -3.2, "upper_mark_eV": -0.3}, "La 4f": {"electrons_per_atom": 0.2, "centre_eV": -1.41, "lower_mark_eV": -2.4, "upper_mark_eV": -0.3}, "Ni 3d": {"electrons_per_atom": 9.0, "centre_eV": -1.62, "lower_mark_eV": -2.3, "upper_mark_eV": -0.9}}, "states_at_the_fermi_level_per_eV_per_atom": 0.74, "mean_states_per_eV_per_atom_in_ranges_from_the_fermi_level": {"−1.5 to 0 eV": 1.38, "−0.3 to 0 eV": 0.72, "0 to 0.3 eV": 0.84, "0 to 1.5 eV": 1.1}, "shares_at_the_fermi_level_percent": {"La 5d": 38, "Ca 3d": 20, "Ni 3d": 18, "La 4f": 3, "the rest": 21}, "states_at_the_fermi_level_per_eV_per_atom_of_its_element": {"Ca 3d": 0.48, "La 5d": 0.93, "La 4f": 0.075, "Ni 3d": 0.34}}, "structure": {"cell": {"a": 4.097, "b": 10.763, "c": 11.307}, "sites": [["Ca", "2a", 0, 0, 0], ["Ca", "4e", 0.5, 0.2454, 0.0831], ["La", "2a", 0, 0, 0.6774], ["La", "4d", 0, 0.1655, 0.3338], ["Ni", "2b", 0.5, 0, 0.2306], ["Ni", "2b", 0.5, 0, 0.4475], ["Ni", "4e", 0.5, 0.1137, 0.8263]], "relaxed_in": "r²SCAN", "starting_structure": "a guess, made by putting other elements into a known structure and scaling its cell"}, "ground_state": {"method": "r²SCAN", "program": "our DFT code", "energy_above_hull_meV_per_atom": 79, "magnetic_order": "none"}, "notes_on_the_results": {"notes": ["Within 1.5 eV of the Fermi level the density of states, per eV and atom and averaged over about 0.1 eV, is highest (3.44) at −1.15 eV. It stays above half of that from −2.38 to −0.98 eV, which reaches beyond those 1.5 eV. Within 1.5 eV of the Fermi level it is lowest (0.54) at −0.50 eV."]}, "run_times": {"this_property": ["Our DFT code, r²SCAN single point with density of states, 2 runs (10 atoms, 225 k-points, 1,296-point k-mesh for the density of states): 51 to 60 s each on 16 vCPUs (AMD EPYC).", "Of these, the runs added for the analysis of the shells (methods run: r²SCAN) used 14 vCPU-minutes.", "Of these, the runs added for the analysis of the Fermi level (methods run: r²SCAN) used 16 vCPU-minutes.", "A calculation may also rest on runs that weren't added for it."]}}